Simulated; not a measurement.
{"formula": "Y6Mg23Te", "space_group": "Fm-3m", "property": "Bader charges", "method": {"name": "r²SCAN, with Bader's analysis of the density", "program": "our DFT code", "known_error": "In our tests on over 100 crystals, our DFT code's and VASP's mean charges of an element differed by 0.01 e in the median, and by about 0.3 e at most, in perchlorates, where our DFT code's match a calculation with all the electrons."}, "notes": ["Sites are numbered by element in the order of the structure's list, and are given only where an element's atoms differ by 0.05 e or more.", "A Bader charge is not an oxidation state: in a salt it's usually smaller, and in an alloy it also counts how the atoms share the space.", "Our own script averages the atoms' charges, and gives any maximum of the density on a bond between two like atoms of a non-metal or metalloid to those atoms.", "Electrons between the atoms, as in an electride, count as an atom's unless the density has a maximum there.", "The values leave out spin–orbit coupling."], "structure": {"cell": {"a": 14.339}, "sites": [["Y", "24e", 0.2886, 0, 0], ["Mg", "4a", 0, 0, 0], ["Mg", "24d", 0, 0.25, 0.25], ["Mg", "32f", 0.1217, 0.1217, 0.1217], ["Mg", "32f", 0.331, 0.331, 0.331], ["Te", "4b", 0.5, 0.5, 0.5]], "relaxed_in": "r²SCAN", "starting_structure": "a guess, made by putting other elements into another crystal's structure, and relaxing or resizing it with learned potentials"}, "values": {"mean_charges_e": {"Y": 1.3, "Mg": -0.26, "Te": -1.8}, "charges_of_unlike_sites_e": {"Mg1": 0.04, "Mg2": 0.14, "Mg3": 0.33, "Mg4": -1.19}, "mean_basin_volumes_Å3": {"Y": 22.0, "Mg": 24.5, "Te": 41.0}}, "ground_state": {"method": "r²SCAN", "program": "our DFT code", "energy_above_hull_meV_per_atom": 0, "magnetic_order": "none"}, "run_times": {"this_property": ["Our DFT code, r²SCAN single point with Bader charges (30 atoms, 5×5×5 k-mesh): 23 s on 16 vCPUs (AMD EPYC)."]}}